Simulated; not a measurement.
{"series": "Competing phases: a (hkl) superlattice of perovskite SrTiO₃ and BaTiO₃, with 1 and 3 planes of cations in turn, stress-free", "what_changes": "the layers' plane", "about": "These values are gathered from the members' own records, and the series may have further members that aren't given here. A pair of members is compared in the methods that have both. The methods disagree on it if two put it in opposite orders, each by more than any stated margin, and it's otherwise too close to tell if one is within that margin. Signs are counted likewise. A percentage is null where the mean size is within the margin. Agreement between methods doesn't show that they're right.", "quantities": [{"quantity": "its energy over the compounds into which it could split, in meV per formula unit", "methods_and_checks": ["DFT in VASP at 0 K, in small ordered cells, from structures that the learned potential PET-MAD proposed. Each functional has its own relaxations, but for HSE06, which is on the r²SCAN+rVV10 structures. For such cells it has no check against measurements."], "members": [{"member": "(001)", "r²SCAN+rVV10": 11.0, "PBEsol": 8.5, "LDA": 9.2, "HSE06": 13.6}, {"member": "(110)", "r²SCAN+rVV10": 18.7, "PBEsol": 14.3, "LDA": 15.5, "HSE06": 18.8}, {"member": "(111)", "r²SCAN+rVV10": 25.9, "PBEsol": 20.1, "LDA": 21.7, "HSE06": 26.6}], "agreement": {"margin": 1.5, "all methods": {"on_each_member's_sign": {"agree": 3, "disagree": 0}, "on_each_pair's_order": {"agree": 3, "disagree": 0}}, "PBEsol against r²SCAN+rVV10": {"on_each_member's_sign": {"agree": 3, "disagree": 0}, "on_each_pair's_order": {"agree": 3, "disagree": 0}, "mean_difference": -4.23, "mean_absolute_difference_as_percent_of_the_mean_size": 22.8, "mean_absolute_difference_in_changes_between_members_as_percent_of_their_mean_size": 22.1}, "LDA against r²SCAN+rVV10": {"on_each_member's_sign": {"agree": 3, "disagree": 0}, "on_each_pair's_order": {"agree": 3, "disagree": 0}, "mean_difference": -3.07, "mean_absolute_difference_as_percent_of_the_mean_size": 16.5, "mean_absolute_difference_in_changes_between_members_as_percent_of_their_mean_size": 16.1}, "HSE06 against r²SCAN+rVV10": {"on_each_member's_sign": {"agree": 3, "disagree": 0}, "on_each_pair's_order": {"agree": 3, "disagree": 0}, "mean_difference": 1.13, "mean_absolute_difference_as_percent_of_the_mean_size": 6.1, "mean_absolute_difference_in_changes_between_members_as_percent_of_their_mean_size": 16.8}}}]}